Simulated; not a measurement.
{"formula": "Ni3Sb2", "space_group": "Ibam", "property": "Bader charges", "method": {"name": "r²SCAN, with Bader's analysis of the density", "program": "our DFT code", "known_error": "In our tests on over 100 crystals, our DFT code's and VASP's mean charges of an element differed by 0.01 e in the median, and by about 0.3 e at most, in perchlorates, where our DFT code's match a calculation with all the electrons."}, "notes": ["Sites are numbered by element in the order of the structure's list, and are given only where an element's atoms differ by 0.05 e or more.", "A Bader charge is not an oxidation state: in a salt it's usually smaller, and in an alloy it also counts how the atoms share the space.", "Our own script averages the atoms' charges, and gives any maximum of the density on a bond between two like atoms of a non-metal or metalloid to those atoms.", "Electrons between the atoms, as in an electride, count as an atom's unless the density has a maximum there.", "The values leave out spin–orbit coupling."], "structure": {"cell": {"a": 6.136, "b": 10.391, "c": 4.934}, "sites": [["Ni", "4a", 0, 0, 0.25], ["Ni", "8j", 0.1426, 0.4026, 0], ["Sb", "8j", 0.2442, 0.1521, 0]], "relaxed_in": "r²SCAN", "starting_structure": "a guess, made by putting other elements into another crystal's structure, and relaxing or resizing it with learned potentials"}, "values": {"mean_charges_e": {"Ni": -0.14, "Sb": 0.2}, "charges_of_unlike_sites_e": {"Ni1": -0.23, "Ni2": -0.09}, "mean_basin_volumes_Å3": {"Ni": 12.7, "Sb": 20.3}}, "ground_state": {"method": "r²SCAN", "program": "our DFT code", "energy_above_hull_meV_per_atom": 84, "magnetic_order": "none"}, "run_times": {"this_property": ["Our DFT code, r²SCAN single point with Bader charges (10 atoms, 600 k-points): 57 s on 4 vCPUs (Intel Xeon)."]}}